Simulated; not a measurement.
{"material": "Cmcm SnSe(010) on Pnma SrHfO₃(010)", "family": "junctions of semiconductors and insulators", "design": {"substrate": "SrHfO3", "film": "SnSe Cmcm", "fit": 1}, "method": "One abrupt interface between two stoichiometric slabs in vacuum, at 0 K, with the film strained to the substrate. Each crystal was relaxed beforehand in r²SCAN+rVV10 in VASP. The learned potential PET-MAD ranked its faces and endings, and with D3 chose the arrangement, and but for a ferromagnet set the film's thinning and inner displacements and each slab's far face, which DFT holds as they are. r²SCAN+rVV10 in our DFT code (PAW, 480 eV, dipole correction) relaxed up to 6 Å on each side of the interface, and the same atoms of each slab alone, for up to three pairs of endings. The values are those of the pair with the highest work of separation less what its two cuts cost in the potential. Band edges are those of the unstrained bulk crystals in HSE06, plus any spin–orbit shift from r²SCAN in VASP, lined up by the atoms' potentials in each slab's middle, and followed to the interface along any field there.", "check_against_measurements": {"summary": "The valence offsets were compared with published measurements on 103 pairs, whatever face was measured, and the conduction offsets on 40, many of them derived from measured gaps. They were 0.91 and 0.93 eV off (root mean square). Half of the valence offsets were within 0.38 eV, but 19 missed by over 1 eV, and the worst by 3.9 eV. Sorted afterwards, those with a face that is said to be made neutral by a partly filled plane, or with a warning of a field, did no better than predicting no change, and those with a gap of over 6 eV were about 1.2 eV off. The work and the dipole are unchecked. About a fifth of the library was added after this comparison: most of its magnets, ordered alloys and semimetals, every crystal of over 24 atoms, and those with Pr, Nd or a noble gas.", "properties": {"valence offset": {"bar": "missed, with a mean error in a change of 0.92 eV, against a bar of 0.35 and 1.76 for predicting no change", "least_change_taken_as_resolved": "0.95 eV"}, "conduction offset": {"bar": "missed, with a mean error in a change of 0.70 eV, against a bar of 0.35 and 1.42 for predicting no change", "least_change_taken_as_resolved": "0.95 eV"}}}, "known_limit": "Where a line on other endings gives only their values, their warnings weren't printed. Such an ending may have a field, charge in its bands, next to no gap or rearranged atoms, as about half of those in a test of junctions did. Our DFT code often warns that a k-mesh, which is shifted off Γ, lacks the crystal's symmetry. For 107 bulk crystals with that warning, the HSE06 gaps were within 0.1 eV of VASP's. Its effect on the slabs is untested.", "warnings": ["Nothing tests whether the two crystals would react, or whether this interface could be grown. Other faces, endings or oxygen contents can give very different values."], "substrate": {"formula": "SrHfO3", "space_group": "Pnma", "lattice_lengths_A": [5.779, 8.146, 5.761], "face": "(010)", "cells_in_the_ending": 1, "outer_planes_before_relaxing": "Hf₂O₂, O₂ at 0.6 Å, Sr₂O₂ at 2.3 Å", "hse06_gap_eV": 5.74, "spin_orbit_coupling_included": true, "bare_ionisation_energy_eV": 6.81, "bare_electron_affinity_eV": 1.06}, "film": {"formula": "SnSe", "space_group": "Cmcm", "lattice_lengths_A": [4.255, 11.738, 4.228], "face": "(010)", "cells_in_the_ending": 1, "outer_planes_before_relaxing": "SnSe, SnSe at 2.8 Å", "hse06_gap_eV": 0.49, "spin_orbit_coupling_included": true, "bare_ionisation_energy_eV": 4.31, "bare_electron_affinity_eV": 3.82}, "fit": "2 cells of SnSe(010) on 1 of SrHfO₃(010), with [10-1] along [001], in 33.3 Å² and 82 atoms; the film is strained by −3.5% and −4.2% in the plane and +2.2% along its normal", "values": {"valence_offset_eV": 2.92, "conduction_offset_eV": -2.33, "work_of_separation_J_per_m2": 0.96, "shortest_distance_across_A": 2.69, "interface_dipole_eV": 0.42, "alignment": "straddling (type I), with the lower conduction edge in SnSe and the higher valence edge in SnSe"}, "standard_errors": {}, "definitions": {"valence_offset_eV": "The film's valence edge less the substrate's.", "conduction_offset_eV": "The film's conduction edge less the substrate's.", "work_of_separation_J_per_m2": "The energy to part the interface into two relaxed slabs, with the film still strained.", "shortest_distance_across_A": "The shortest distance between an atom of the substrate and one of the film.", "interface_dipole_eV": "How far joining raises the film's levels against the substrate's, from where a common vacuum level puts them."}, "search": ["the learned potential PET-MAD, with D3's dispersion, relaxed 32 placings of 2 pairs of endings, and has a work of separation of 1.01 J/m² for this one", "SrHfO₃ ends, before relaxing and in one cell of its face, in Hf₂O₂, O₂ at 0.6 Å, Sr₂O₂ at 2.3 Å", "SnSe ends, before relaxing and in one cell of its face, in SnSe, SnSe at 2.8 Å"], "other_endings": ["in the same DFT with SrHfO₃ ending in Sr₂O₂, Hf₂O₂ at 1.9 Å, O₂ at 2.3 Å, which ranks 0.20 J/m² behind: valence offset +3.06 eV, conduction offset −2.19 eV, dipole +2.09 eV and work of separation 0.75 J/m²"], "bonding": "shortest distance across 2.69 Å (Sn–O, the film's atom first); contacts within 1.17 times their covalent radii and 0.7 Å of both atoms' shortest: Se–Hf 6.0 per nm² at 2.87 Å", "structure": {"cell_A": [[5.761, 0.0, 0.0], [0.0, 5.779, 0.0], [0.0, 0.0, 56.0]], "symbols": "Sr Sr O O O O Hf Hf O O Sr Sr O O O O Hf Hf O O Sr Sr O O O O Hf Hf O O Sr Sr O O O O Hf Hf O O Sr Sr O O O O Hf Hf O O Sn Se Se Sn Sn Se Se Sn Sn Se Se Sn Sn Se Se Sn Sn Se Se Sn Sn Se Se Sn Sn Se Se Sn Sn Se Se Sn", "substrate_atoms": 50, "positions_from_the_learned_potential_A": [[3.0, 0.22, 7.13], [5.65, 3.11, 7.13], [3.24, 2.73, 6.99], [5.4, 5.62, 6.99], [1.18, 1.71, 8.75], [1.71, 4.6, 8.75], [0.01, 0.02, 8.98], [2.87, 2.91, 8.98], [4.58, 4.08, 9.27], [4.07, 1.19, 9.27], [2.9, 5.63, 11.08], [5.74, 2.74, 11.08], [2.5, 2.99, 11.07], [0.39, 0.1, 11.07], [4.14, 1.26, 12.81], [4.5, 4.15, 12.81], [2.88, 2.89, 13.1], [0.0, 0.0, 13.1], [1.62, 4.52, 13.39], [1.26, 1.63, 13.39], [2.85, 0.14, 15.13], [0.03, 3.03, 15.13], [3.27, 2.81, 15.13], [5.37, 5.7, 15.13], [1.26, 1.63, 16.88], [1.62, 4.52, 16.88], [0.0, 0.0, 17.17], [2.88, 2.89, 17.17], [4.5, 4.15, 17.46], [4.14, 1.26, 17.46], [2.91, 5.64, 19.21], [5.73, 2.75, 19.21], [2.49, 2.97, 19.21], [0.39, 0.08, 19.21], [4.13, 1.25, 20.96], [4.51, 4.14, 20.95], [2.87, 2.88, 21.23], [0.01, 5.77, 21.23], [1.64, 4.53, 21.52], [1.24, 1.64, 21.53], [2.85, 0.12, 23.34], [0.03, 3.01, 23.34], [3.25, 2.82, 23.28], [5.39, 5.69, 23.28], [1.32, 1.54, 24.99], [1.56, 4.43, 25.0], [5.74, 0.01, 25.25], [2.9, 2.9, 25.25], [4.54, 4.1, 25.47], [4.11, 1.22, 25.45], [4.42, 1.52, 49.01], [4.48, 4.47, 48.59], [4.47, 1.57, 46.27], [4.35, 4.36, 45.85], [0.06, 0.02, 42.99], [3.02, 0.11, 42.6], [0.14, 0.11, 40.23], [2.93, 0.03, 39.84], [4.38, 1.47, 36.99], [4.46, 4.44, 36.6], [4.46, 1.56, 34.24], [4.37, 4.37, 33.85], [5.55, 5.58, 31.03], [5.71, 2.85, 30.55], [0.02, 0.01, 28.12], [3.01, 0.13, 27.69], [1.54, 4.41, 49.01], [1.6, 1.58, 48.59], [1.59, 4.46, 46.27], [1.47, 1.47, 45.85], [2.94, 2.91, 42.99], [0.14, 3.0, 42.6], [3.02, 3.0, 40.23], [0.05, 2.92, 39.84], [1.5, 4.36, 36.99], [1.58, 1.55, 36.6], [1.58, 4.45, 34.24], [1.49, 1.48, 33.85], [2.65, 2.69, 31.01], [2.84, 5.73, 30.56], [2.91, 2.9, 28.12], [5.65, 3.03, 27.66]], "relaxed_positions_A": [[3.0, 0.22, 7.13], [5.65, 3.11, 7.13], [3.24, 2.73, 6.99], [5.4, 5.62, 6.99], [1.18, 1.71, 8.75], [1.71, 4.6, 8.75], [0.01, 0.02, 8.98], [2.87, 2.91, 8.98], [4.58, 4.08, 9.27], [4.07, 1.19, 9.27], [2.9, 5.63, 11.08], [5.74, 2.74, 11.08], [2.5, 2.99, 11.07], [0.39, 0.1, 11.07], [4.14, 1.26, 12.81], [4.5, 4.15, 12.81], [2.88, 2.89, 13.1], [0.0, 0.0, 13.1], [1.62, 4.52, 13.39], [1.26, 1.63, 13.39], [2.85, 0.14, 15.13], [0.03, 3.03, 15.13], [3.27, 2.81, 15.13], [5.37, 5.7, 15.13], [1.26, 1.63, 16.88], [1.62, 4.52, 16.88], [0.0, 0.0, 17.17], [2.88, 2.89, 17.17], [4.5, 4.15, 17.46], [4.14, 1.26, 17.46], [2.91, 5.64, 19.21], [5.73, 2.75, 19.21], [2.49, 2.97, 19.21], [0.39, 0.08, 19.21], [4.14, 1.26, 20.95], [4.5, 4.15, 20.94], [2.88, 2.89, 21.23], [0.0, 5.77, 21.23], [1.63, 4.52, 21.53], [1.25, 1.63, 21.53], [2.84, 0.13, 23.33], [0.04, 3.02, 23.33], [3.26, 2.83, 23.28], [5.38, 5.7, 23.28], [1.32, 1.55, 24.99], [1.56, 4.44, 24.99], [5.74, 0.02, 25.25], [2.9, 2.91, 25.25], [4.54, 4.11, 25.48], [4.11, 1.22, 25.46], [4.33, 1.47, 48.97], [4.4, 4.42, 48.55], [4.38, 1.52, 46.23], [4.27, 4.31, 45.81], [-0.03, -0.03, 42.94], [2.94, 0.06, 42.56], [0.06, 0.06, 40.19], [2.84, -0.02, 39.8], [4.29, 1.42, 36.95], [4.38, 4.39, 36.56], [4.38, 1.5, 34.19], [4.28, 4.31, 33.81], [5.6, 5.59, 31.01], [5.72, 2.85, 30.58], [0.04, 0.01, 28.13], [3.01, 0.11, 27.71], [1.45, 4.36, 48.97], [1.52, 1.53, 48.55], [1.5, 4.41, 46.23], [1.39, 1.42, 45.81], [2.85, 2.86, 42.94], [0.06, 2.95, 42.56], [2.94, 2.95, 40.19], [-0.04, 2.87, 39.8], [1.41, 4.31, 36.95], [1.5, 1.5, 36.56], [1.5, 4.39, 34.19], [1.4, 1.42, 33.81], [2.69, 2.71, 30.99], [2.87, 5.75, 30.58], [2.88, 2.9, 28.12], [5.63, 3.01, 27.68]], "largest_force_eV_per_A": 0.016}, "run_times": ["structure search with the learned potential PET-MAD and D3 (82 atoms): 188 s on 16 vCPUs (AMD EPYC).", "r²SCAN+rVV10 potentials and edges of a bulk crystal in our DFT code, 2 runs (4 to 20 atoms): 6 to 13 s each on 16 vCPUs (AMD EPYC).", "HSE06 band edges of a bulk crystal in our DFT code (20 atoms): 32 s on 60 vCPUs (AMD EPYC).", "HSE06 band edges of a bulk crystal in our DFT code (4 atoms): 9 s on 16 vCPUs (AMD EPYC).", "r²SCAN+rVV10 relaxation of a slab in our DFT code, 5 runs (32 to 82 atoms): 63 to 1,162 s each on 16 vCPUs (AMD EPYC, Intel Xeon).", "r²SCAN+rVV10 single point of a slab in our DFT code, 5 runs (32 to 82 atoms): 20 to 357 s each on 16 vCPUs (AMD EPYC, Intel Xeon)."]}